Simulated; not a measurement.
{"formula": "LaZn2Sn2", "space_group": "Cmcm", "property": "plasma frequency and Fermi velocity", "method": {"name": "r²SCAN", "program": "The DFT code and BoltzTraP2 26.3.1", "known_error": "In our tests on 28 metals, its plasma frequencies missed the measured ones by 13% in the median and were mostly too high, most of all in the magnets Fe and FeSn, at 1.7 and 2.6 times the measured."}, "notes": ["BoltzTraP2 interpolated the bands from 1023 irreducible k-points. The sums over the Fermi surface are at 300 K, without spin–orbit coupling. The plasma frequency is Drude's, unscreened. All electrons are taken to have one mean free path λ, which isn't calculated. Correlations that make electrons heavier are left out."], "caution": "The crystal's structure or ground state is in some doubt; see the notes after the results.", "values": {"plasma_frequency_eV": 4.26, "rms_fermi_velocity_1e5_m_per_s": 7.52, "resistivity_times_mean_free_path_1e-16_ohm_m2": 21.7, "lowest_plasma_frequency_eV": 2.16, "highest_plasma_frequency_eV": 4.99, "resistivity_times_mean_free_path_along_best_axis_1e-16_ohm_m2": 16.3, "resistivity_times_mean_free_path_along_worst_axis_1e-16_ohm_m2": 62.5}, "structure": {"cell": {"a": 4.438, "b": 23.634, "c": 4.478}, "sites": [["La", "4c", 0, 0.1394, 0.25], ["Zn", "4c", 0, 0.533, 0.25], ["Zn", "4c", 0, 0.9718, 0.25], ["Sn", "4c", 0, 0.3964, 0.25], ["Sn", "4c", 0, 0.7504, 0.25]], "relaxed_in": "r²SCAN", "starting_structure": "a guess, made by putting other elements into a known structure and scaling its cell"}, "ground_state": {"method": "r²SCAN", "program": "dft", "energy_above_hull_meV_per_atom": 76, "magnetic_order": "none"}, "notes_on_the_results": {"notes": ["The plasma frequency is 4.99 eV along c, 4.98 along a and 2.16 along b, with a root mean square of 4.26. On their own k-mesh, these sums have 0.29 states per eV and atom at the Fermi level.", "The resistivity times λ is 16.3 × 10⁻¹⁶ Ω m² along c, 16.4 along a and 62.5 along b, with a harmonic mean of 21.7.", "The remaining notes are on the crystal's structure and ground state.", "The crystal's relaxation moved far from the starting structure."]}, "run_times": {"this_property": ["r²SCAN single point with band energies, 7 runs (10 atoms, 243 k-points): from 11 s (bands at 85 k-points) to 42 s (bands at 1,023 k-points) on 16 vCPUs (Intel Xeon), summing to 2.9 min.", "BoltzTraP2, band interpolation and Boltzmann transport, 4 runs (10 atoms): from 5 s (4 bands, 85 irreducible k-points) to 9 s (5 bands, 1,023 irreducible k-points) on 4 vCPUs (AMD EPYC), summing to 25 s.", "Together these used 47 vCPU-minutes."]}}